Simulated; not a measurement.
{"material": "F-43m AlP(110) on P2/c GdTaO₄(001)", "family": "junctions of semiconductors and insulators", "design": {"substrate": "GdTaO4", "film": "AlP", "fit": 1}, "method": "One abrupt interface between two stoichiometric slabs in vacuum, at 0 K, with the film strained to the substrate. Indices are on the axes of each space group's standard setting. Each crystal was relaxed beforehand in r²SCAN+rVV10 in VASP. The learned potential PET-MAD ranked its faces and endings, and with D3 chose the arrangement, and but for magnetic metals and some other magnets set the film's thinning and inner displacements and each slab's far face, which DFT holds as they are. r²SCAN+rVV10 in our DFT code (PAW, 480 eV, dipole correction) relaxed up to 6 Å on each side of the interface, and the same atoms of each slab alone, for up to three pairs of endings. The values are those of the pair with the highest work of separation less the cost of its two cuts, which is the potential's less what the bare slabs gain in DFT. Band edges are those of the unstrained bulk crystals in HSE06, plus any spin–orbit shift from r²SCAN in VASP, lined up by the atoms' potentials in each slab's middle, and followed to the interface along any field there.", "check_against_measurements": {"summary": "The valence offsets were compared with published measurements on 103 pairs, whatever face was measured, and the conduction offsets on 40, many of them derived from measured gaps. They were 0.91 and 0.93 eV off (root mean square). Half of the valence offsets were within 0.38 eV, but 19 missed by over 1 eV, and the worst by 3.9 eV. Sorted afterwards, those with a face that is said to be made neutral by a partly filled plane, or with a warning of a field, did no better than predicting no change, and those with a gap of over 6 eV were about 1.2 eV off. The work and the dipole are unchecked. About a fifth of the library was added after this comparison: most of its magnets, ordered alloys and semimetals, every crystal of over 24 atoms, and those with Pr, Nd or a noble gas.", "properties": {"valence offset": {"bar": "missed, with a mean error in a change of 0.92 eV, against a bar of 0.35 and 1.76 for predicting no change", "least_change_taken_as_resolved": "0.95 eV"}, "conduction offset": {"bar": "missed, with a mean error in a change of 0.70 eV, against a bar of 0.35 and 1.42 for predicting no change", "least_change_taken_as_resolved": "0.95 eV"}}}, "known_limit": "Where our DFT code holds a lanthanide's 4f shell in the core, it uses pslibrary's PAW files with an added f projector. That projector was set by agreement with VASP, so a repeat in VASP isn't wholly independent. Our DFT code often warns that a k-mesh, which is shifted off Γ, lacks the crystal's symmetry. For 107 bulk crystals with that warning, the HSE06 gaps were within 0.1 eV of VASP's. Its effect on the slabs is untested.", "warnings": ["The 4f electrons of Gd are held in the core, as for a trivalent atom, by pslibrary's PAW files with an added f projector that was set by agreement with VASP.", "Nothing tests how far the two crystals would react in time, or whether this interface could be grown. Other faces, endings or oxygen contents can give very different values."], "caution": "Some of these results are doubtful; see the notes after them.", "substrate": {"formula": "GdTaO4", "space_group": "P2/c", "lattice_lengths_A": [5.141, 5.462, 5.326], "face": "(001)", "cells_in_the_ending": 1, "outer_planes_before_relaxing": "O, O at 0.5 Å, GdTa at 1.3 Å, O at 2.1 Å (the cut goes through a plane of O₂, and leaves it partly filled, with O)", "on_the_relaxed_bare_face": "each element's outermost atom lies at a depth of 0.0 Å for O, 1.1 Å for Gd and 1.1 Å for Ta", "hse06_gap_eV": 5.6, "r2scan_rvv10_gap_without_spin_orbit_coupling_eV": 4.54, "spin_orbit_coupling_included": true, "bare_ionisation_energy_eV": 8.46, "bare_electron_affinity_eV": 2.85}, "film": {"formula": "AlP", "space_group": "F-43m", "lattice_lengths_A": [5.464, 5.464, 5.464], "face": "(110)", "cells_in_the_ending": 1, "outer_planes_before_relaxing": "AlP, AlP at 1.9 Å", "on_the_relaxed_bare_face": "each element's outermost atom lies at a depth of 0.0 Å for P and 0.6 Å for Al", "note": "The lattice lengths are the unstrained crystal's, and the bare levels the strained film's.", "hse06_gap_eV": 2.27, "r2scan_rvv10_gap_without_spin_orbit_coupling_eV": 1.86, "spin_orbit_coupling_included": false, "bare_ionisation_energy_eV": 6.28, "bare_electron_affinity_eV": 4.01}, "fit": "4 cells of AlP(110) on 3 of GdTaO₄(001), with [001] along [010], in 84.2 Å² and 206 atoms; the film is strained by +0.0% and −0.2% in the plane and +0.1% along its normal", "values": {"valence_offset_eV": 3.23, "conduction_offset_eV": -0.1, "work_of_separation_J_per_m2": 1.14, "shortest_distance_across_A": 1.78, "interface_dipole_eV": 1.06, "alignment": "between types I and II, as the two conduction edges are nearly level"}, "standard_errors": {}, "definitions": {"valence_offset_eV": "The film's valence edge less the substrate's.", "conduction_offset_eV": "The film's conduction edge less the substrate's.", "work_of_separation_J_per_m2": "The energy to part the interface into two relaxed slabs, with the film still strained.", "shortest_distance_across_A": "The shortest distance between an atom of the substrate and one of the film.", "interface_dipole_eV": "How far joining raises the film's levels against the substrate's, from where a common vacuum level puts them."}, "search": ["the learned potential PET-MAD, with D3's dispersion, relaxed 32 placings, and has a work of separation of 1.18 J/m² for this one", "GdTaO₄ ends, before relaxing and in one cell of its face, in O, O at 0.5 Å, GdTa at 1.3 Å, O at 2.1 Å (the cut goes through a plane of O₂, and leaves it partly filled, with O)", "AlP ends, before relaxing and in one cell of its face, in AlP, AlP at 1.9 Å", "the potential has no spin, and was given Y in place of Gd"], "other_endings": [], "bonding": "shortest distance across 1.78 Å (Al–O, the film's atom first); contacts within 1.17 times their covalent radii and 0.7 Å of both atoms' shortest: Al–O 3.6 per nm² at 1.78–1.83 Å, P–Gd 4.7 per nm² at 2.82–3.33 Å, Al–Gd 1.2 per nm² at 3.61 Å", "structure": {"cell_A": [[0.0, 5.462, 0.0], [-15.423, 0.0, 0.0], [0.0, 0.0, 50.4]], "symbols": "O O Gd Ta O O O O Gd Ta O O O O Gd Ta O O O O Gd Ta O O O O Gd Ta O O O O Gd Ta O O O O Gd Ta O O O O Gd Ta O O O O Gd Ta O O O O Gd Ta O O O O Gd Ta O O O O Gd Ta O O O O Gd Ta O O O O Gd Ta O O O O Gd Ta O O O O Gd Ta O O O O Gd Ta O O O O Gd Ta O O O O Gd Ta O O O O Gd Ta O O O O Gd Ta O O Al P Al P Al P Al P Al P Al P Al P Al P Al P Al P Al P Al P Al P Al P Al P Al P Al P Al P Al P Al P Al P Al P Al P Al P Al P Al P Al P Al P Al P Al P Al P Al P Al P Al P Al P Al P Al P Al P Al P Al P", "substrate_atoms": 126, "positions_from_the_learned_potential_A": [[-10.03, 2.74, 6.62], [-6.91, 5.14, 6.8], [-8.4, 1.29, 7.72], [-5.8, 3.94, 7.67], [-9.62, 5.08, 8.41], [-7.12, 2.97, 8.76], [-9.79, 2.45, 9.22], [-7.19, 0.41, 9.49], [-8.59, 4.16, 10.3], [-6.0, 1.62, 10.31], [-9.99, 0.4, 11.11], [-7.35, 2.41, 11.52], [-10.11, 3.02, 11.73], [-7.5, 5.01, 12.15], [-8.89, 1.28, 12.93], [-6.32, 3.79, 12.93], [-10.28, 5.01, 13.72], [-7.65, 3.07, 14.21], [-5.29, 2.39, 14.3], [-7.81, 0.46, 14.8], [-9.2, 4.18, 15.58], [-6.63, 1.68, 15.58], [-5.45, 0.46, 16.36], [-7.96, 2.39, 16.86], [-5.6, 3.07, 16.94], [-8.12, 5.01, 17.44], [-9.51, 1.28, 18.22], [-6.94, 3.79, 18.22], [-5.76, 5.01, 19.0], [-8.28, 3.06, 19.45], [-5.9, 2.4, 19.65], [-8.42, 0.51, 20.07], [-9.77, 4.27, 20.77], [-7.27, 1.74, 20.88], [-6.19, 0.39, 21.73], [-8.51, 2.74, 21.99], [-6.08, 3.05, 22.3], [-8.79, 5.43, 22.74], [-9.94, 1.8, 23.59], [-7.33, 4.31, 23.23], [-6.12, 5.17, 24.23], [-8.17, 3.3, 24.58], [-4.89, 2.74, 6.62], [-1.77, 5.14, 6.8], [-3.26, 1.29, 7.72], [-0.66, 3.94, 7.67], [-4.47, 5.08, 8.41], [-1.98, 2.97, 8.76], [-4.65, 2.45, 9.22], [-2.05, 0.41, 9.49], [-3.45, 4.16, 10.3], [-0.86, 1.62, 10.31], [-4.85, 0.4, 11.11], [-2.21, 2.41, 11.52], [-4.97, 3.02, 11.73], [-2.36, 5.01, 12.15], [-3.75, 1.28, 12.93], [-1.18, 3.79, 12.93], [-5.14, 5.01, 13.72], [-2.51, 3.07, 14.21], [-0.15, 2.39, 14.3], [-2.67, 0.46, 14.8], [-4.06, 4.18, 15.58], [-1.49, 1.68, 15.58], [-0.31, 0.46, 16.36], [-2.82, 2.39, 16.86], [-0.46, 3.07, 16.94], [-2.98, 5.01, 17.44], [-4.37, 1.28, 18.22], [-1.8, 3.79, 18.22], [-0.62, 5.01, 19.0], [-3.13, 3.04, 19.48], [-0.76, 2.38, 19.69], [-3.29, 0.47, 20.06], [-4.64, 4.22, 20.81], [-2.1, 1.63, 20.91], [-0.97, 0.3, 21.72], [-3.41, 2.6, 22.02], [-1.0, 2.87, 22.4], [-3.5, 5.35, 22.64], [-4.9, 1.44, 23.5], [-2.34, 4.04, 23.35], [-1.04, 4.86, 24.31], [-3.6, 3.35, 24.57], [-15.17, 2.74, 6.62], [-12.05, 5.14, 6.8], [-13.54, 1.29, 7.72], [-10.94, 3.94, 7.67], [-14.76, 5.08, 8.41], [-12.26, 2.97, 8.76], [-14.93, 2.45, 9.22], [-12.33, 0.41, 9.49], [-13.73, 4.16, 10.3], [-11.14, 1.62, 10.31], [-15.13, 0.4, 11.11], [-12.49, 2.41, 11.52], [-15.25, 3.02, 11.73], [-12.64, 5.01, 12.15], [-14.03, 1.28, 12.93], [-11.46, 3.79, 12.93], [-15.42, 5.01, 13.72], [-12.79, 3.07, 14.21], [-10.44, 2.39, 14.3], [-12.95, 0.46, 14.8], [-14.34, 4.18, 15.58], [-11.77, 1.68, 15.58], [-10.59, 0.46, 16.36], [-13.1, 2.39, 16.86], [-10.74, 3.07, 16.94], [-13.26, 5.01, 17.44], [-14.65, 1.28, 18.22], [-12.08, 3.79, 18.22], [-10.9, 5.01, 19.0], [-13.44, 3.04, 19.5], [-11.08, 2.36, 19.56], [-13.6, 0.41, 20.09], [-14.94, 4.11, 20.9], [-12.46, 1.69, 20.85], [-11.36, 0.32, 21.69], [-13.74, 2.31, 22.1], [-11.22, 3.16, 22.08], [-13.92, 4.91, 22.89], [-15.21, 1.15, 23.53], [-12.11, 4.55, 23.24], [-11.58, 0.51, 24.19], [-11.58, 3.34, 24.61], [-5.84, 5.36, 43.17], [-3.91, 4.26, 43.78], [-3.91, 3.04, 41.76], [-5.84, 1.67, 41.66], [-5.83, 0.29, 39.72], [-3.91, 4.38, 39.76], [-3.91, 3.04, 37.82], [-5.84, 1.67, 37.82], [-5.84, 0.31, 35.88], [-3.91, 4.4, 35.88], [-3.91, 3.04, 33.95], [-5.84, 1.67, 33.95], [-5.84, 0.31, 32.01], [-3.91, 4.4, 32.01], [-3.92, 3.06, 30.06], [-5.83, 1.66, 30.07], [-5.83, 0.35, 28.07], [-3.88, 4.48, 28.15], [-3.79, 2.99, 26.34], [-5.76, 1.8, 26.25], [-9.7, 5.36, 43.17], [-7.77, 4.26, 43.78], [-7.76, 3.04, 41.76], [-9.69, 1.67, 41.66], [-9.69, 0.29, 39.72], [-7.76, 4.38, 39.76], [-7.76, 3.04, 37.82], [-9.69, 1.67, 37.82], [-9.69, 0.31, 35.88], [-7.76, 4.4, 35.88], [-7.76, 3.04, 33.95], [-9.69, 1.67, 33.95], [-9.69, 0.31, 32.01], [-7.76, 4.4, 32.01], [-7.75, 3.03, 30.06], [-9.7, 1.65, 30.09], [-9.71, 0.19, 28.21], [-7.74, 4.4, 28.13], [-7.83, 2.88, 26.32], [-9.68, 1.51, 26.37], [-13.55, 5.36, 43.17], [-11.62, 4.26, 43.78], [-11.62, 3.04, 41.76], [-13.55, 1.67, 41.66], [-13.55, 0.29, 39.72], [-11.62, 4.38, 39.76], [-11.62, 3.04, 37.82], [-13.55, 1.67, 37.82], [-13.55, 0.31, 35.88], [-11.62, 4.4, 35.88], [-11.62, 3.04, 33.95], [-13.55, 1.67, 33.95], [-13.55, 0.31, 32.01], [-11.62, 4.4, 32.01], [-11.63, 3.02, 30.07], [-13.54, 1.64, 30.07], [-13.54, 0.29, 28.09], [-11.67, 4.33, 28.1], [-11.65, 2.77, 26.29], [-13.69, 1.58, 26.12], [-1.98, 5.36, 43.17], [-0.06, 4.26, 43.78], [-0.05, 3.04, 41.76], [-1.98, 1.67, 41.66], [-1.98, 0.29, 39.72], [-0.05, 4.38, 39.76], [-0.05, 3.04, 37.82], [-1.98, 1.67, 37.82], [-1.98, 0.31, 35.88], [-0.05, 4.4, 35.88], [-0.05, 3.04, 33.95], [-1.98, 1.67, 33.95], [-1.98, 0.31, 32.01], [-0.05, 4.4, 32.01], [-0.04, 3.01, 30.14], [-1.99, 1.69, 30.1], [-1.97, 0.36, 28.14], [-0.06, 4.46, 28.29], [-0.11, 2.74, 26.8], [-1.94, 1.59, 26.15]], "relaxed_positions_A": [[-10.03, 2.74, 6.62], [-6.91, 5.14, 6.8], [-8.4, 1.29, 7.72], [-5.8, 3.94, 7.67], [-9.62, 5.08, 8.41], [-7.12, 2.97, 8.76], [-9.79, 2.45, 9.22], [-7.19, 0.41, 9.49], [-8.59, 4.16, 10.3], [-6.0, 1.62, 10.31], [-9.99, 0.4, 11.11], [-7.35, 2.41, 11.52], [-10.11, 3.02, 11.73], [-7.5, 5.01, 12.15], [-8.89, 1.28, 12.93], [-6.32, 3.79, 12.93], [-10.28, 5.01, 13.72], [-7.65, 3.07, 14.21], [-5.29, 2.39, 14.3], [-7.81, 0.46, 14.8], [-9.2, 4.18, 15.58], [-6.63, 1.68, 15.58], [-5.45, 0.46, 16.36], [-7.96, 2.39, 16.86], [-5.6, 3.07, 16.94], [-8.12, 5.01, 17.44], [-9.51, 1.28, 18.22], [-6.94, 3.79, 18.22], [-5.76, 5.01, 19.0], [-8.27, 3.07, 19.44], [-5.9, 2.4, 19.65], [-8.4, 0.51, 20.07], [-9.78, 4.26, 20.8], [-7.26, 1.73, 20.89], [-6.21, 0.38, 21.75], [-8.52, 2.7, 21.99], [-6.1, 3.04, 22.32], [-8.81, 5.37, 22.76], [-9.97, 1.79, 23.63], [-7.36, 4.26, 23.28], [-6.14, 5.12, 24.27], [-8.18, 3.25, 24.62], [-4.89, 2.74, 6.62], [-1.77, 5.14, 6.8], [-3.26, 1.29, 7.72], [-0.66, 3.94, 7.67], [-4.47, 5.08, 8.41], [-1.98, 2.97, 8.76], [-4.65, 2.45, 9.22], [-2.05, 0.41, 9.49], [-3.45, 4.16, 10.3], [-0.86, 1.62, 10.31], [-4.85, 0.4, 11.11], [-2.21, 2.41, 11.52], [-4.97, 3.02, 11.73], [-2.36, 5.01, 12.15], [-3.75, 1.28, 12.93], [-1.18, 3.79, 12.93], [-5.14, 5.01, 13.72], [-2.51, 3.07, 14.21], [-0.15, 2.39, 14.3], [-2.67, 0.46, 14.8], [-4.06, 4.18, 15.58], [-1.49, 1.68, 15.58], [-0.31, 0.46, 16.36], [-2.82, 2.39, 16.86], [-0.46, 3.07, 16.94], [-2.98, 5.01, 17.44], [-4.37, 1.28, 18.22], [-1.8, 3.79, 18.22], [-0.62, 5.01, 19.0], [-3.12, 3.06, 19.47], [-0.77, 2.38, 19.68], [-3.28, 0.47, 20.07], [-4.64, 4.22, 20.85], [-2.08, 1.64, 20.93], [-0.97, 0.32, 21.73], [-3.42, 2.57, 22.04], [-1.03, 2.87, 22.41], [-3.5, 5.3, 22.68], [-4.92, 1.42, 23.57], [-2.38, 3.98, 23.4], [-1.08, 4.8, 24.35], [-3.66, 3.33, 24.62], [-15.17, 2.74, 6.62], [-12.05, 5.14, 6.8], [-13.54, 1.29, 7.72], [-10.94, 3.94, 7.67], [-14.76, 5.08, 8.41], [-12.26, 2.97, 8.76], [-14.93, 2.45, 9.22], [-12.33, 0.41, 9.49], [-13.73, 4.16, 10.3], [-11.14, 1.62, 10.31], [-15.13, 0.4, 11.11], [-12.49, 2.41, 11.52], [-15.25, 3.02, 11.73], [-12.64, 5.01, 12.15], [-14.03, 1.28, 12.93], [-11.46, 3.79, 12.93], [-15.42, 5.01, 13.72], [-12.79, 3.07, 14.21], [-10.44, 2.39, 14.3], [-12.95, 0.46, 14.8], [-14.34, 4.18, 15.58], [-11.77, 1.68, 15.58], [-10.59, 0.46, 16.36], [-13.1, 2.39, 16.86], [-10.74, 3.07, 16.94], [-13.26, 5.01, 17.44], [-14.65, 1.28, 18.22], [-12.08, 3.79, 18.22], [-10.9, 5.01, 19.0], [-13.44, 3.05, 19.49], [-11.08, 2.38, 19.58], [-13.57, 0.41, 20.1], [-14.95, 4.1, 20.94], [-12.46, 1.69, 20.88], [-11.38, 0.34, 21.74], [-13.77, 2.29, 22.09], [-11.27, 3.17, 22.11], [-13.96, 4.89, 22.96], [-15.26, 1.14, 23.64], [-12.15, 4.54, 23.3], [-11.64, 0.51, 24.25], [-11.6, 3.34, 24.67], [-5.85, 5.35, 43.26], [-3.92, 4.25, 43.87], [-3.92, 3.03, 41.85], [-5.85, 1.66, 41.75], [-5.85, 0.28, 39.81], [-3.92, 4.37, 39.85], [-3.92, 3.03, 37.9], [-5.85, 1.66, 37.9], [-5.85, 0.3, 35.97], [-3.92, 4.39, 35.97], [-3.92, 3.03, 34.03], [-5.85, 1.66, 34.03], [-5.85, 0.3, 32.1], [-3.92, 4.39, 32.1], [-3.93, 3.06, 30.14], [-5.83, 1.65, 30.15], [-5.85, 0.33, 28.16], [-3.89, 4.46, 28.2], [-3.82, 2.97, 26.41], [-5.78, 1.76, 26.31], [-9.71, 5.35, 43.26], [-7.78, 4.25, 43.87], [-7.78, 3.03, 41.85], [-9.7, 1.66, 41.75], [-9.7, 0.28, 39.81], [-7.77, 4.37, 39.85], [-7.77, 3.03, 37.9], [-9.7, 1.66, 37.9], [-9.7, 0.3, 35.97], [-7.77, 4.39, 35.97], [-7.77, 3.03, 34.03], [-9.7, 1.66, 34.03], [-9.7, 0.3, 32.1], [-7.77, 4.39, 32.1], [-7.76, 3.02, 30.14], [-9.71, 1.65, 30.17], [-9.72, 0.18, 28.3], [-7.75, 4.38, 28.19], [-7.85, 2.85, 26.38], [-9.7, 1.47, 26.41], [-13.56, 5.35, 43.26], [-11.63, 4.25, 43.87], [-11.63, 3.03, 41.85], [-13.56, 1.66, 41.75], [-13.56, 0.28, 39.81], [-11.63, 4.37, 39.85], [-11.63, 3.03, 37.9], [-13.56, 1.66, 37.9], [-13.56, 0.3, 35.97], [-11.63, 4.39, 35.97], [-11.63, 3.03, 34.03], [-13.56, 1.66, 34.03], [-13.56, 0.3, 32.1], [-11.63, 4.39, 32.1], [-11.64, 3.02, 30.16], [-13.55, 1.64, 30.15], [-13.55, 0.29, 28.18], [-11.68, 4.32, 28.18], [-11.66, 2.77, 26.36], [-13.7, 1.57, 26.18], [-2.0, 5.35, 43.26], [-0.07, 4.25, 43.87], [-0.06, 3.03, 41.85], [-1.99, 1.66, 41.75], [-1.99, 0.28, 39.81], [-0.06, 4.37, 39.85], [-0.06, 3.03, 37.9], [-1.99, 1.66, 37.9], [-1.99, 0.3, 35.97], [-0.06, 4.39, 35.97], [-0.06, 3.03, 34.03], [-1.99, 1.66, 34.03], [-1.99, 0.3, 32.1], [-0.06, 4.39, 32.1], [-0.06, 3.0, 30.23], [-2.0, 1.68, 30.16], [-1.98, 0.35, 28.2], [-0.07, 4.46, 28.36], [-0.11, 2.77, 26.85], [-1.93, 1.59, 26.19]], "largest_force_eV_per_A": 0.073}, "notes_on_the_results": {"warnings": ["GdTaO₄'s bare levels, and so the dipole, are those of its partly filled plane, and may be far from a real surface's. So may the line-up, where the crystals hardly bond.", "The joined cell has rearranged, moving an atom of O in GdTaO₄ by 2.4 Å, and another search could end elsewhere."]}, "run_times": ["structure search with the learned potential PET-MAD and D3 (206 atoms): 552 s on 16 vCPUs (AMD EPYC).", "r²SCAN+rVV10 potentials and edges of a bulk crystal in our DFT code (12 atoms): 5 s on 16 vCPUs (AMD EPYC).", "HSE06 band edges of a bulk crystal in our DFT code (12 atoms): 31 s on 16 vCPUs (AMD EPYC).", "r²SCAN+rVV10 potentials and edges of a bulk crystal in our DFT code (2 atoms): 12 s on 16 vCPUs (AMD EPYC).", "HSE06 band edges of a bulk crystal in our DFT code (2 atoms): 4 s on 16 vCPUs (AMD EPYC).", "r²SCAN+rVV10 relaxation of a slab in our DFT code, 2 runs (126 to 206 atoms): 730 to 3,694 s each on 16 vCPUs (AMD EPYC).", "r²SCAN+rVV10 single point of a slab in our DFT code, 2 runs (126 to 206 atoms): 244 to 590 s each on 16 vCPUs (AMD EPYC).", "r²SCAN+rVV10 relaxation of a slab in our DFT code (80 atoms): 52 s on 16 vCPUs (Intel Xeon).", "r²SCAN+rVV10 single point of a slab in our DFT code (80 atoms): 38 s on 16 vCPUs (Intel Xeon)."]}